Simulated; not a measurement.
{"material": "I4/mcm Mo₅Si₃(100) on P2₁3 OsSi(100)", "family": "metals on semiconductors and insulators", "design": {"substrate": "OsSi", "film": "Mo5Si3", "fit": 1}, "method": "One abrupt interface between two stoichiometric slabs in vacuum, at 0 K, with the film strained to the substrate. Indices are on the axes of each space group's standard setting. Each crystal was relaxed beforehand in r²SCAN+rVV10 in VASP. The learned potential PET-MAD ranked its faces and endings, and with D3 chose the arrangement, and but for magnetic metals and some other magnets set the film's thinning and inner displacements and each slab's far face, which DFT holds as they are. r²SCAN+rVV10 in our DFT code (PAW, 480 eV, dipole correction) relaxed up to 6 Å on each side of the interface, and the same atoms of each slab alone, for up to three pairs of endings. The values are those of the pair with the highest work of separation less the cost of its two cuts, which is the potential's less what the bare slabs gain in DFT. Band edges are those of the unstrained bulk crystals in HSE06, plus any spin–orbit shift from r²SCAN in VASP, lined up by the atoms' potentials in each slab's middle, and followed to the interface along any field there.", "check_against_measurements": {"summary": "The barriers were compared with published measurements on 249 pairs, whatever face was measured and with a pair's two barriers related by its measured gap, and were 0.45 eV off for electrons and 0.53 for holes (root mean square), with the largest misses on wide gaps. Their differences between two substrates under one metal beat predicting none, though for electrons only narrowly without the gaps of over 5 eV, but those between two metals on one substrate didn't: they were 0.44 eV off against 0.38, though 70% of those measured at 0.2 eV or more had the right sign. The works were compared with those of 62 pairs, mostly from liquid drops on ceramics or glass and then raised by 28% (the median by which the solid metals' calculated surface energies exceed their liquids' measured surface tensions), and were 0.76 J/m² too high on average, most of all on nitrides, SiC and diamond, and their differences were worse than predicting none (1.04 against 0.54 J/m²). The dipole is unchecked. Where two metals' barriers were calculated to differ by 0.65 eV or more, the measured difference was typically a third of that, so a ranking of metals is the calculation's, and may not hold in real contacts. The 25 electron barriers that were calculated at 0.6 eV or less, with 1.5 eV or more for holes, were 0.5 eV too low on average. About a fifth of the library was added after this comparison: most of its magnets, ordered alloys and semimetals, every crystal of over 24 atoms, and those with Pr, Nd or a noble gas. Eleven electron barriers with those metals, seven of them Cr's, were then 0.77 eV off, or 0.43 without Cr on BN, which was 2.2 eV too low. Three more were stopped unfinished.", "properties": {"electron barrier": {"bar": "missed, with an error in a change of substrate of 0.63 eV, against a bar of 0.40 and 1.31 for predicting no change", "least_change_taken_as_resolved": "0.65 eV"}, "hole barrier": {"bar": "missed, with an error in a change of substrate of 0.80 eV, against a bar of 0.40 and 1.71 for predicting no change", "least_change_taken_as_resolved": "0.8 eV"}}, "failed": {"a barrier's change between two metals on one substrate": "an error of 0.44 eV, against a bar of 0.40 and 0.38 for predicting no change", "work of separation": "an error in a change of 1.04 J/m², against a bar of 0.45 and 0.54 for predicting no change"}}, "known_limit": "Against measurements of liquid metals on crystals with a gap, this method's works of separation did worse than predicting no change. They are those of ideal, clean faces, and can be many times the measured ones, above all on diamond, SiC and nitrides.", "warnings": ["Nothing tests how far the two crystals would react in time, or whether this interface could be grown. Other faces, endings or oxygen contents can give very different values."], "caution": "Some of these results are doubtful; see the notes after them.", "substrate": {"formula": "OsSi", "space_group": "P2_13", "lattice_lengths_A": [4.744, 4.744, 4.744], "face": "(100)", "cells_in_the_ending": 1, "outer_planes_before_relaxing": "OsSi, OsSi at 1.1 Å, OsSi at 2.5 Å", "on_the_relaxed_bare_face": "each element's outermost atom lies at a depth of 0.0 Å for Si and 0.1 Å for Os", "hse06_gap_eV": 0.79, "r2scan_rvv10_gap_without_spin_orbit_coupling_eV": 0.62, "spin_orbit_coupling_included": true, "bare_ionisation_energy_eV": 4.99, "bare_electron_affinity_eV": 4.2}, "film": {"formula": "Mo5Si3", "space_group": "I4/mcm", "lattice_lengths_A": [9.634, 9.634, 4.892], "face": "(100)", "cells_in_the_ending": 1, "outer_planes_before_relaxing": "Mo₂, Mo₂Si₂ at 0.7 Å, Mo₂ at 1.5 Å, Si₂ at 2.4 Å", "on_the_relaxed_bare_face": "each element's outermost atom lies at a depth of 0.0 Å for Mo and 0.2 Å for Si", "note": "The lattice lengths are the unstrained crystal's, and the bare levels the strained film's.", "bare_work_function_eV": 4.25}, "fit": "1 cell of Mo₅Si₃(100) on 2 of OsSi(100), with [001] along [010], in 45.0 Å² and 128 atoms; the film is strained by −1.5% and −3.0% in the plane and +1.7% along its normal", "values": {"electron_barrier_eV": 0.71, "hole_barrier_eV": 0.09, "work_of_separation_J_per_m2": 4.53, "shortest_distance_across_A": 2.43, "interface_dipole_eV": -0.65}, "standard_errors": {"electron_barrier_eV": 0.2, "hole_barrier_eV": 0.2, "interface_dipole_eV": 0.2}, "definitions": {"electron_barrier_eV": "The substrate's conduction edge less the Fermi level.", "hole_barrier_eV": "The Fermi level less the substrate's valence edge.", "work_of_separation_J_per_m2": "The energy to part the interface into two relaxed slabs, with the film still strained.", "shortest_distance_across_A": "The shortest distance between an atom of the substrate and one of the film.", "interface_dipole_eV": "How far joining raises the film's levels against the substrate's, from where a common vacuum level puts them.", "standard_errors": "Rough allowances for tied endings, a field in a slab, charge in r²SCAN's bands or a semimetal's gap on the k-mesh. They aren't statistical, and leave out the method's own error."}, "search": ["the learned potential PET-MAD, with D3's dispersion, relaxed 30 placings of 3 pairs of endings, and has a work of separation of 4.97 J/m² for this one", "OsSi ends, before relaxing and in one cell of its face, in OsSi, OsSi at 1.1 Å, OsSi at 2.5 Å", "Mo₅Si₃ ends, before relaxing and in one cell of its face, in Mo₂, Mo₂Si₂ at 0.7 Å, Mo₂ at 1.5 Å, Si₂ at 2.4 Å"], "other_endings": ["in the same DFT with Mo₅Si₃ ending in Mo₂, Si₂ at 1.0 Å, Mo₂ at 1.9 Å, Mo₂Si₂ at 2.7 Å, which ranks 0.63 J/m² behind: electron barrier 0.71 eV, hole barrier 0.08 eV, dipole −0.71 eV and work of separation 3.69 J/m², with a bare work function of 4.20 eV for Mo₅Si₃ and Si–Os nearest across (its joined cell's furthest atom, of Mo, moved 0.41 Å; less sure, for charge in r²SCAN's own bands and states deep in a bare slab's gap)", "in the same DFT with Mo₅Si₃ ending in Si₂, Mo₂ at 0.5 Å, Mo₂ at 1.0 Å, Si₂ at 1.6 Å, which ranks 0.80 J/m² behind: electron barrier 0.68 eV, hole barrier 0.11 eV, dipole −0.27 eV and work of separation 3.74 J/m², with a bare work function of 4.61 eV for Mo₅Si₃ and Si–Os nearest across (its joined cell's furthest atom, of Os, moved 0.54 Å; less sure, for states deep in a bare slab's gap)"], "bonding": "shortest distance across 2.43 Å (Si–Os, the film's atom first); contacts within 1.17 times their covalent radii and 0.7 Å of both atoms' shortest: Si–Os 4.4 per nm² at 2.43–2.44 Å, Mo–Si 11.1 per nm² at 2.56–3.05 Å, Mo–Os 11.1 per nm² at 2.61–3.10 Å", "structure": {"cell_A": [[4.744, 0.0, 0.0], [0.0, 9.488, 0.0], [0.0, 0.0, 50.4]], "symbols": "Os Si Si Os Os Si Si Os Os Si Si Os Os Si Si Os Os Si Si Os Os Si Si Os Os Si Si Os Os Si Si Os Os Si Si Os Os Si Si Os Os Si Si Os Os Si Si Os Os Si Si Os Os Si Si Os Os Si Si Os Os Si Si Os Os Si Si Os Os Si Si Os Os Si Si Os Os Si Si Os Si Si Mo Mo Mo Mo Si Si Mo Mo Mo Mo Si Si Mo Mo Si Si Mo Mo Mo Mo Si Si Mo Mo Mo Mo Si Si Mo Mo Si Si Mo Mo Mo Mo Si Si Mo Mo Mo Mo Si Si Mo Mo", "substrate_atoms": 80, "positions_from_the_learned_potential_A": [[0.49, 1.97, 6.59], [2.91, 2.83, 6.55], [0.39, 4.32, 7.2], [2.87, 0.48, 7.44], [1.84, 2.96, 8.76], [4.3, 1.94, 8.82], [1.98, 0.44, 9.65], [4.17, 4.16, 9.82], [0.57, 1.78, 11.02], [2.78, 2.78, 11.19], [0.41, 4.34, 12.0], [2.97, 0.59, 12.19], [1.78, 2.97, 13.37], [4.34, 1.96, 13.56], [1.96, 0.41, 14.38], [4.15, 4.15, 14.56], [0.59, 1.78, 15.75], [2.78, 2.78, 15.93], [0.41, 4.34, 16.75], [2.97, 0.59, 16.93], [1.78, 2.97, 18.12], [4.34, 1.96, 18.3], [1.96, 0.41, 19.12], [4.15, 4.15, 19.31], [0.59, 1.78, 20.49], [2.78, 2.78, 20.67], [0.41, 4.34, 21.49], [2.97, 0.59, 21.68], [1.78, 2.97, 22.86], [4.34, 1.96, 23.05], [1.96, 0.42, 23.85], [4.15, 4.14, 24.06], [0.59, 1.79, 25.25], [2.77, 2.79, 25.44], [0.47, 4.33, 26.24], [2.95, 0.54, 26.34], [1.85, 2.81, 27.7], [4.33, 1.92, 27.71], [1.8, 0.45, 28.44], [4.2, 4.32, 28.53], [0.49, 6.71, 6.59], [2.91, 7.57, 6.55], [0.39, 9.06, 7.2], [2.87, 5.22, 7.44], [1.84, 7.7, 8.76], [4.3, 6.68, 8.82], [1.98, 5.18, 9.65], [4.17, 8.9, 9.82], [0.57, 6.52, 11.02], [2.78, 7.53, 11.19], [0.41, 9.08, 12.0], [2.97, 5.34, 12.19], [1.78, 7.71, 13.37], [4.34, 6.71, 13.56], [1.96, 5.15, 14.38], [4.15, 8.89, 14.56], [0.59, 6.52, 15.75], [2.78, 7.53, 15.93], [0.41, 9.08, 16.75], [2.97, 5.34, 16.93], [1.78, 7.71, 18.12], [4.34, 6.71, 18.3], [1.96, 5.15, 19.12], [4.15, 8.89, 19.31], [0.59, 6.52, 20.49], [2.78, 7.53, 20.67], [0.41, 9.08, 21.49], [2.97, 5.34, 21.68], [1.78, 7.71, 22.86], [4.34, 6.71, 23.05], [1.95, 5.15, 23.86], [4.17, 8.91, 24.0], [0.57, 6.54, 25.22], [2.79, 7.52, 25.35], [0.4, 9.04, 26.18], [2.91, 5.34, 26.33], [1.75, 7.63, 27.57], [4.27, 6.69, 27.98], [1.79, 5.28, 28.54], [4.16, 9.02, 28.81], [4.15, 8.13, 43.85], [1.78, 1.75, 43.84], [4.15, 5.72, 43.15], [1.78, 4.16, 43.15], [1.78, 8.97, 42.73], [4.15, 0.9, 42.73], [1.78, 6.53, 42.32], [4.15, 3.35, 42.32], [1.78, 2.33, 41.34], [4.15, 7.55, 41.34], [0.59, 4.94, 40.62], [2.96, 4.94, 40.62], [0.59, 0.2, 40.59], [2.96, 0.2, 40.59], [1.78, 7.54, 39.86], [4.15, 2.34, 39.86], [1.78, 3.33, 38.97], [4.15, 6.54, 38.97], [1.78, 0.91, 38.43], [4.15, 8.97, 38.43], [4.15, 4.23, 37.92], [1.78, 5.65, 37.93], [4.15, 1.81, 37.37], [1.78, 8.06, 37.36], [4.15, 7.07, 36.49], [1.78, 2.81, 36.49], [2.96, 0.19, 35.73], [0.59, 0.19, 35.73], [2.96, 4.94, 35.73], [0.59, 4.94, 35.73], [4.15, 2.81, 34.98], [1.78, 7.07, 35.0], [4.15, 8.08, 34.09], [1.78, 1.8, 34.08], [4.15, 5.66, 33.57], [1.78, 4.21, 33.56], [1.78, 8.98, 33.03], [4.15, 0.9, 33.04], [1.78, 6.55, 32.56], [4.15, 3.36, 32.52], [1.79, 2.34, 31.58], [4.15, 7.52, 31.61], [0.6, 4.98, 30.9], [2.96, 5.0, 30.89], [0.59, 0.2, 30.85], [2.96, 0.2, 30.84], [1.76, 7.51, 30.2], [4.15, 2.35, 30.24]], "relaxed_positions_A": [[0.49, 1.97, 6.59], [2.91, 2.83, 6.55], [0.39, 4.32, 7.2], [2.87, 0.48, 7.44], [1.84, 2.96, 8.76], [4.3, 1.94, 8.82], [1.98, 0.44, 9.65], [4.17, 4.16, 9.82], [0.57, 1.78, 11.02], [2.78, 2.78, 11.19], [0.41, 4.34, 12.0], [2.97, 0.59, 12.19], [1.78, 2.97, 13.37], [4.34, 1.96, 13.56], [1.96, 0.41, 14.38], [4.15, 4.15, 14.56], [0.59, 1.78, 15.75], [2.78, 2.78, 15.93], [0.41, 4.34, 16.75], [2.97, 0.59, 16.93], [1.78, 2.97, 18.12], [4.34, 1.96, 18.3], [1.96, 0.41, 19.12], [4.15, 4.15, 19.31], [0.59, 1.78, 20.49], [2.78, 2.78, 20.67], [0.41, 4.34, 21.49], [2.97, 0.59, 21.68], [1.78, 2.97, 22.86], [4.34, 1.96, 23.05], [1.96, 0.41, 23.86], [4.16, 4.15, 24.06], [0.6, 1.77, 25.24], [2.79, 2.79, 25.46], [0.45, 4.37, 26.27], [2.97, 0.54, 26.38], [1.82, 2.84, 27.65], [4.32, 1.92, 27.81], [1.78, 0.49, 28.51], [4.19, 4.3, 28.6], [0.49, 6.71, 6.59], [2.91, 7.57, 6.55], [0.39, 9.06, 7.2], [2.87, 5.22, 7.44], [1.84, 7.7, 8.76], [4.3, 6.68, 8.82], [1.98, 5.18, 9.65], [4.17, 8.9, 9.82], [0.57, 6.52, 11.02], [2.78, 7.53, 11.19], [0.41, 9.08, 12.0], [2.97, 5.34, 12.19], [1.78, 7.71, 13.37], [4.34, 6.71, 13.56], [1.96, 5.15, 14.38], [4.15, 8.89, 14.56], [0.59, 6.52, 15.75], [2.78, 7.53, 15.93], [0.41, 9.08, 16.75], [2.97, 5.34, 16.93], [1.78, 7.71, 18.12], [4.34, 6.71, 18.3], [1.96, 5.15, 19.12], [4.15, 8.89, 19.31], [0.59, 6.52, 20.49], [2.78, 7.53, 20.67], [0.41, 9.08, 21.49], [2.97, 5.34, 21.68], [1.78, 7.71, 22.86], [4.34, 6.71, 23.05], [1.96, 5.15, 23.88], [4.16, 8.9, 24.01], [0.58, 6.55, 25.22], [2.79, 7.54, 25.42], [0.42, 9.04, 26.2], [2.93, 5.36, 26.36], [1.73, 7.64, 27.64], [4.25, 6.68, 28.1], [1.77, 5.23, 28.56], [4.14, 9.06, 28.87], [4.12, 8.11, 43.94], [1.75, 1.73, 43.94], [4.12, 5.7, 43.25], [1.75, 4.14, 43.25], [1.75, 8.96, 42.82], [4.12, 0.88, 42.83], [1.75, 6.51, 42.41], [4.12, 3.33, 42.42], [1.75, 2.31, 41.44], [4.12, 7.53, 41.44], [0.56, 4.92, 40.71], [2.93, 4.92, 40.71], [0.56, 0.18, 40.69], [2.93, 0.18, 40.69], [1.75, 7.52, 39.96], [4.12, 2.32, 39.96], [1.75, 3.32, 39.06], [4.12, 6.52, 39.06], [1.74, 0.89, 38.52], [4.12, 8.95, 38.53], [4.12, 4.21, 38.02], [1.75, 5.63, 38.02], [4.12, 1.79, 37.46], [1.75, 8.05, 37.46], [4.12, 7.05, 36.59], [1.75, 2.79, 36.59], [2.93, 0.17, 35.83], [0.56, 0.17, 35.82], [2.93, 4.92, 35.82], [0.56, 4.92, 35.83], [4.12, 2.79, 35.02], [1.75, 7.05, 35.08], [4.12, 8.06, 34.18], [1.74, 1.76, 34.16], [4.12, 5.66, 33.64], [1.76, 4.19, 33.64], [1.75, 8.94, 33.11], [4.11, 0.88, 33.1], [1.75, 6.52, 32.63], [4.11, 3.36, 32.59], [1.75, 2.34, 31.64], [4.12, 7.49, 31.66], [0.57, 4.94, 30.96], [2.94, 4.99, 30.92], [0.57, 0.17, 30.92], [2.91, 0.16, 30.9], [1.75, 7.48, 30.25], [4.08, 2.31, 30.33]], "largest_force_eV_per_A": 0.064}, "notes_on_the_results": {"warnings": ["Alone, the slab of OsSi has states deep in its gap, as a face that isn't fully reconstructed does. Its bare levels, the dipole and the work may therefore be far from a real surface's, and so may the line-up where the crystals hardly bond.", "The Fermi level has reached r²SCAN's own valence band, whose carriers hold it back, so the barriers are less sure. The edges are read just behind the relaxed atoms."]}, "run_times": ["structure search with the learned potential PET-MAD and D3 (128 atoms): 323 s on 16 vCPUs (AMD EPYC).", "r²SCAN+rVV10 potentials and edges of a bulk crystal in our DFT code (8 atoms): 5 s on 16 vCPUs (AMD EPYC).", "HSE06 band edges of a bulk crystal in our DFT code (8 atoms): 7 s on 16 vCPUs (AMD EPYC).", "r²SCAN+rVV10 relaxation of a slab in our DFT code, 7 runs (48 to 128 atoms): 84 to 1,406 s each on 16 vCPUs (Intel Xeon).", "r²SCAN+rVV10 single point of a slab in our DFT code, 3 runs (128 atoms): 205 to 426 s each on 60 vCPUs (Intel Xeon).", "r²SCAN+rVV10 single point of a slab in our DFT code, 4 runs (48 to 80 atoms): 75 to 276 s each on 16 vCPUs (Intel Xeon)."]}